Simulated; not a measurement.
{"reaction": "HfI4 + SiH3 → HfI3 + SiH3I", "what": "Abstraction in the gas: SiH3 takes I from Hf.", "about": "One reaction of two uncharged molecules in the gas. The first is a precursor for atomic layer or chemical vapour deposition, a fragment of one or the product of its earlier exchanges, and the other a co-reactant, etchant, by-product or radical that it may meet. Such reactions run where doses overlap, and are only analogues of those on a surface. The reaction was listed by rule, so the same pair may react faster in another way, and its molecules may never have been made. Each is taken as a monomer, though some, such as BH3 and many of Al's, dimerise. Formulas show which atoms are joined, and no multiple bonds.", "method": {"program": "PySCF 2.15.1, in Gaussian basis sets with density fitting. Elements beyond Kr have scalar-relativistic core potentials, and lighter ones no relativity.", "search": "The learned potential OrbMol-v2 searched each molecule's shapes, conformers and spins. It sought the path from random guesses with the bonds half made, and by drawing the free molecules together, and followed each saddle down on both sides. Isomers of one complex are taken to interconvert freely.", "structures": "The lowest few forms of each molecule and the lowest path's saddles were relaxed in ωB97X-D3(BJ), in def2-TZVP with def2-SVP on C and H. So were that path's intermediates, and the reactants' complex and the deepest one where the potential binds them by over 34 kJ/mol, in one whole spin. That functional also gave the harmonic vibrations (by finite differences), the dipoles, the Mayer bond orders and the Hirshfeld charges, whose free atoms are spherical, spin-restricted Hartree–Fock ones.", "energies": "Single points on those structures in def2-TZVPD, with no counterpoise correction. ωB97M-V is the main method, and each molecule has the spin that is lowest in it. Open shells are unrestricted, and so is a singlet saddle, pair's complex or molecule with a partly filled d shell, where ωB97X-D3(BJ) finds that lower. Those states were tested for stability only in that functional, from which the others start. The d⁰ molecules of Cr, Ru and Os were tested too, unless a doubt says otherwise, but are taken as open shells only where all four functionals prefer that by 8 kJ/mol or more, since exact exchange favours it. Other singlet molecules are restricted and untested. r²SCAN has no exact exchange, and usually puts barriers too low. Spin–orbit coupling is left out, but for the levels of free O, OH and halogen atoms, which are from separate first-order PBE0 runs in our DFT code.", "CCSD(T)": "On restricted Hartree–Fock orbitals with a frozen core, in def2-TZVPP, plus MP2's change on going to def2-QZVPP. It isn't extrapolated to a complete basis. Transition metals' outer s and p shells, and the d shells of Ga to Br and In to I, are correlated in these valence bases with no counterpoise correction, which overbinds their saddles and complexes (by up to 26 kJ/mol, or 39%, in a few tests in MP2).", "thermal_terms": "Ideal gases at 1 bar, of rigid rotors with unscaled harmonic vibrations, each in one conformer. The entropy of modes under about 100 cm⁻¹ is damped by Grimme's formula. All the methods share these terms.", "rates": "Transition-state theory from the free reactants over each saddle, with Eckart's tunnelling. That is in series with their meeting, as hard spheres 5 Å across, and with the products' parting, by detailed balance with such a meeting (or for a single product, with its falling apart at kT/h). They're forward rates, in the limit of high pressure, with any complex in a steady state. An error of 10 kJ/mol changes one eightfold at 300 °C. The shared entropies' error can be tenfold too, and isn't in the spread."}, "known_errors": ["Against measurements on small molecules, ωB97M-V missed three of our five marks. Its reaction enthalpies are off by 7 kJ/mol on average (8%) in 27 cases with no transition metal, which passed, and by 20 (24%) in 14 with one, which missed. Its 16 rates of abstraction are off threefold on average, which passed. Its 12 other rates are off twentyfold, and their changes between like cases by 106%, which missed. The worst are its only two of transition metals: Ti(NMe2)4 with NH3 is ten million times too slow, for no known reason, and Fe(CO)4 with H2, which changes spin, 20,000 times too fast. Its 20 activation energies are off by 7 kJ/mol (42%), which missed. In that order CCSD(T), which lacks that Ti case, is off by 6%, 16%, elevenfold, eightfold and 21%. Four more cases have no calculated rate. Nearly all the rates are of silanes and germanes, and none is of Mo, W, Ru, Rh or Ir, nor of an exchange between centres, a silylation, an addition to an oxo or a transfer of O.", "In 47 random cases with a rate, most of them small, a separate search from other random starts gave one over ten times higher in 1 (2%), by 300,000 times, and over ten times lower in 2.", "DFT refines only the potential's lowest saddle for a stage, unless that fails. "], "molecules": {"HfI4": {"spin": "singlet", "reacting_bonds": ["Hf–I 2.64 Å, order 1.26"], "charges_e": ["Hf +0.39"], "dipole_D": 0.0, "symmetry_number": 12}, "SiH3": {"spin": "doublet", "dipole_D": 0.01, "symmetry_number": 3}, "HfI3": {"spin": "doublet", "charges_e": ["Hf +0.37"], "dipole_D": 0.01, "symmetry_number": 6}, "SiH3I": {"spin": "singlet", "reacting_bonds": ["Si–I 2.42 Å, order 1.14"], "charges_e": ["Si +0.28"], "dipole_D": 1.18, "symmetry_number": 3}}, "reaction_enthalpy_at_298_K_kJ_mol": {"ωB97M-V": 28.8, "PW6B95-D3(BJ)": 44.6, "PBE0-D3(BJ)": 43.8, "r²SCAN-D4": 47.6, "CCSD(T)": 49.4, "range": "20.6 kJ/mol, 48% of their mean size", "signs": "agree"}, "of_which_zero_point_kJ_mol": 8.9, "reaction_entropy_at_298_K_J_mol_K": 23.4, "ωB97M-V_reaction_free_energy_at_1_bar_kJ_mol": {"100 °C": 19.5, "200 °C": 16.5, "300 °C": 13.4, "400 °C": 10.2}, "paths": [{"whole_spin": "doublet", "tries": 216, "path": "The lowest found. A lower one may exist.", "stages": [{"saddle_between": "the reactants' complex and the products' complex, by descents in DFT", "imaginary_mode_cm-1": "19i", "enthalpy_over_the_free_reactants_at_298_K_kJ_mol": {"ωB97M-V": 31.7, "PW6B95-D3(BJ)": 22.5, "PBE0-D3(BJ)": 26.4, "r²SCAN-D4": 46.4, "range": "23.9 kJ/mol, 75% of their mean size", "signs": "agree"}, "of_which_zero_point_kJ_mol": 9.5, "entropy_at_298_K_J_mol_K": -159.5, "parting": ["Hf–I 3.15 Å, order 0.39"], "forming": ["Si–I 2.47 Å, order 0.97"], "other_bonds_between_the_two": ["Hf–Si 2.67 Å, order 0.63", "Hf–H 1.95 Å, order 0.47"], "charge_on_the_first_reactants_atoms_e": -0.11, "spin_on_them": 0.75, "structure_Å": "Hf 0.00 0.00 0.00; I -2.34 -1.73 1.21; I -0.65 1.58 2.08; I -0.55 -1.52 -2.15; I 1.99 1.47 -1.03; Si 0.07 -2.15 1.58; H 1.27 -1.18 0.90; H 0.41 -3.48 1.03; H 0.36 -2.03 3.02"}], "lowest_complexes_found": [{"what": "the reactants' complex", "enthalpy_over_the_free_reactants_at_298_K_kJ_mol": {"ωB97M-V": -34.2, "PW6B95-D3(BJ)": -50.2, "PBE0-D3(BJ)": -46.8, "r²SCAN-D4": -34.1, "range": "16.1 kJ/mol, 39% of their mean size", "signs": "agree"}, "entropy_at_298_K_J_mol_K": -143.0, "parting": ["Hf–I 2.66 Å, order 1.16"], "forming": ["Si–I 3.40 Å, order 0.10"], "other_bonds_between_the_two": ["Hf–Si 2.95 Å, order 0.38"], "charge_on_the_first_reactants_atoms_e": 0.02, "spin_on_them": 0.49}]}], "rates": {"°C": [100, 200, 300, 400], "log10_rate_constant_cm3_per_molecule_and_s": {"ωB97M-V": [-19.2, -18.1, -17.3, -16.8], "PW6B95-D3(BJ)": [-17.9, -17.1, -16.5, -16.1], "PBE0-D3(BJ)": [-18.5, -17.5, -16.8, -16.4], "r²SCAN-D4": [-21.3, -19.7, -18.7, -17.9], "range": [3.4, 2.6, 2.2, 1.8]}, "ωB97M-V_log10_chance_per_collision": [-9.8, -8.7, -8.0, -7.5], "ωB97M-V_limited_at_300_°C_by": "a saddle", "ωB97M-V_tunnelling_factor_at_the_highest_saddle": [1.0, 1.0, 1.0, 1.0]}, "doubts": ["An open 5d shell has strong spin–orbit coupling, which is left out, and can move these energies by tens of kJ/mol.", "Some of these results are doubtful; see the notes after them."], "notes_on_the_results": {"doubts": ["DFT didn't confirm the potential's lowest saddle for a stage of the doublet path, so the one given is from its next, which was up to 39 kJ/mol higher."]}, "run_times": ["search over shapes, conformers and spins, with the learned potential OrbMol-v2, 4 runs (4 to 5 atoms): 10 to 15 s each on 4 vCPUs (AMD EPYC, Intel Xeon).", "ωB97X-D3(BJ) relaxations and vibrations, and single points in four functionals, in PySCF (5 atoms): 308 s on 8 vCPUs (AMD EPYC).", "ωB97X-D3(BJ) relaxations and vibrations, and single points in four functionals, in PySCF, 2 runs (4 to 5 atoms): 22 to 50 s each on 4 vCPUs (AMD EPYC).", "ωB97X-D3(BJ) relaxations and vibrations, and single points in four functionals, in PySCF (4 atoms): 562 s on 16 vCPUs (Intel Xeon).", "search for a reaction's path, with the learned potential OrbMol-v2, 2 runs (9 atoms): 140 to 390 s each on 16 vCPUs (AMD EPYC).", "ωB97X-D3(BJ) saddle search and vibrations, and single points in four functionals, in PySCF (9 atoms): 19,301 s on 8 vCPUs (AMD EPYC).", "ωB97X-D3(BJ) relaxation of a complex, its vibrations, and single points in four functionals, in PySCF (9 atoms): 2,907 s on 8 vCPUs (AMD EPYC).", "CCSD(T) in a triple-zeta basis, and MP2 in that and a quadruple-zeta one, in PySCF, 2 runs (4 to 5 atoms): 1,367 to 2,477 s each on 16 vCPUs (AMD EPYC, Intel Xeon).", "CCSD(T) in a triple-zeta basis, and MP2 in that and a quadruple-zeta one, in PySCF, 2 runs (4 to 5 atoms): 16 to 39 s each on 4 vCPUs (AMD EPYC)."]}